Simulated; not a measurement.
{"formula": "Mo2Ga5", "space_group": "P4/mbm", "property": "orbital make-up of the electronic states", "method": {"name": "r²SCAN, with Löwdin's projections of the states", "program": "our DFT code", "known_error": "In our tests on 61 crystals, our DFT code and VASP agreed within 0.05 eV on a centre and 1 point on a share nine times in ten, but another choice of orbitals often changes a share by 10 to 60% of itself, and typically moves a centre by 0.1 eV, or by 0.3 for an early metal's d and 0.7 for a metal's p."}, "notes": ["Our DFT code projects the states on free atoms' orbitals, made orthogonal by Löwdin's method, and our own script averages over energy, so counts and shares are approximate.", "A shell's centre is the mean energy of the middle 80% of its filled states, over all its element's atoms, and its marks are the means around their 10% and 90% points. Its count includes its share of the bonds, so a formally empty shell has one too.", "Energies are from the Fermi level, and states are counted down to −17 eV. A shell may have gaps between its marks, so its centre is a mean and needn't be a level. Weight in a distant band can pull a mark far out, and the centre too.", "Densities of states are of both spins, and are converged to about 5%, except beside narrow peaks and in dips. Those at the Fermi level are averaged over about 0.1 eV, so beside a steep edge they take in its tail.", "The rest of the states lies in shells that aren't named, such as most elements' outer s, or in no orbital, as between the atoms. Most metals' empty p shells aren't projected on, so their neighbours' counts and shares take in part of that weight."], "structure": {"cell": {"a": 9.044, "c": 2.713}, "sites": [["Mo", "4g", 0.1796, 0.6796, 0], ["Ga", "2c", 0, 0.5, 0.5], ["Ga", "8j", 0.0579, 0.1992, 0.5]], "relaxed_in": "r²SCAN", "starting_structure": "a guess, made by putting other elements into another crystal's structure, and relaxing or resizing it with learned potentials"}, "values": {"filled_shells": {"Mo 4d": {"electrons_per_atom": 5.5, "centre_eV": -2.81, "lower_mark_eV": -6.1, "upper_mark_eV": -0.6}, "Ga 4s": {"electrons_per_atom": 1.0, "centre_eV": -7.3, "lower_mark_eV": -10.4, "upper_mark_eV": -3.4}, "Ga 4p": {"electrons_per_atom": 2.0, "centre_eV": -4.18, "lower_mark_eV": -8.9, "upper_mark_eV": -1.2}}, "states_at_the_fermi_level_per_eV_per_atom": 0.47, "mean_states_per_eV_per_atom_in_ranges_from_the_fermi_level": {"−1.5 to 0 eV": 0.38, "−0.3 to 0 eV": 0.4, "0 to 0.3 eV": 0.45, "0 to 1.5 eV": 0.59}, "shares_at_the_fermi_level_percent": {"Mo 4d": 69, "Ga 4p": 23, "Ga 4s": 3, "the rest": 5}, "states_at_the_fermi_level_per_eV_per_atom_of_its_element": {"Mo 4d": 1.13, "Ga 4s": 0.02, "Ga 4p": 0.15}}, "ground_state": {"method": "r²SCAN", "program": "our DFT code", "energy_above_hull_meV_per_atom": 57, "magnetic_order": "none"}, "notes_on_the_results": {"notes": ["Within 1.5 eV of the Fermi level the density of states, per eV and atom and averaged over about 0.1 eV, is highest (0.91) at +1.40 eV. Within 1.5 eV of the Fermi level it is lowest (0.20) at −1.10 eV."]}, "run_times": {"this_property": ["Our DFT code, r²SCAN single point with density of states (14 atoms, 208 k-points, 1,536-point k-mesh for the density of states): 39 s on 16 vCPUs (Intel Xeon)."]}}